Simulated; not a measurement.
{"title": "A surface atom desorbs with its end groups (the surface: bare rutile TiO₂(110); the earlier steps: 4 × HF on one Ti; what leaves with it: F₄; the atom: Ti)", "sort": "a surface atom desorbs with its end groups", "series": [{"series": "A surface atom desorbs with its end groups (the earlier steps: 4 × HF on one cation; what leaves with it: F₄)", "what_changes": "the surface and its site", "here": "bare rutile TiO₂(110); Ti"}, {"series": "A surface atom desorbs with its end groups (the surface: bare rutile TiO₂(110); the earlier steps: 4 × HX on one Ti; what leaves with it: X₄; the atom: Ti)", "what_changes": "the halogen X", "here": "F"}], "method": "The structures were to be converged with r²SCAN+rVV10 on a slab, in the DFT code, after any search for them with a learned potential.", "no_result": "The potential found no product of an earlier step that holds together. ", "run_times": ["search for the lowest product with the learned potential PET-MAD and D3(BJ), 3 runs (128 to 132 atoms): 307 to 523 s each on 16 vCPUs (AMD EPYC, Intel Xeon).", "r²SCAN+rVV10 relaxation, with the learned potential PET-MAD choosing the steps, 4 runs (126 to 130 atoms): 64 to 73 s each on 16 vCPUs (AMD EPYC).", "r²SCAN+rVV10 single point, with a search for lower electronic states, 4 runs (126 to 130 atoms): 154 to 192 s each on 16 vCPUs (AMD EPYC).", "r²SCAN+rVV10 relaxation of a molecule in the DFT code, with the learned potential PET-MAD choosing the steps (2 atoms): 11 s on 8 vCPUs (AMD EPYC).", "r²SCAN+rVV10 single point of a molecule in the DFT code, with a search for lower electronic states (2 atoms): 17 s on 8 vCPUs (AMD EPYC)."]}